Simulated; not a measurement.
{"material": "F-43m GaSb(110) on Pmmn CrSBr(001)", "family": "junctions of semiconductors and insulators", "design": {"substrate": "CrSBr", "film": "GaSb", "fit": 1}, "method": "One abrupt interface between two stoichiometric slabs in vacuum, at 0 K, with the film strained to the substrate. Indices are on the axes of each space group's standard setting. Each crystal was relaxed beforehand in r²SCAN+rVV10 in VASP. The learned potential PET-MAD ranked its faces and endings, and with D3 chose the arrangement, and but for magnetic metals and some other magnets set the film's thinning and inner displacements and each slab's far face, which DFT holds as they are. r²SCAN+rVV10 in our DFT code (PAW, 480 eV, dipole correction) relaxed up to 6 Å on each side of the interface, and the same atoms of each slab alone, for up to three pairs of endings. The values are those of the pair with the highest work of separation less the cost of its two cuts, which is the potential's less what the bare slabs gain in DFT. Band edges are those of the unstrained bulk crystals in HSE06, plus any spin–orbit shift from r²SCAN in VASP, lined up by the atoms' potentials in each slab's middle, and followed to the interface along any field there.", "check_against_measurements": {"summary": "The valence offsets were compared with published measurements on 103 pairs, whatever face was measured, and the conduction offsets on 40, many of them derived from measured gaps. They were 0.91 and 0.93 eV off (root mean square). Half of the valence offsets were within 0.38 eV, but 19 missed by over 1 eV, and the worst by 3.9 eV. Sorted afterwards, those with a face that is said to be made neutral by a partly filled plane, or with a warning of a field, did no better than predicting no change, and those with a gap of over 6 eV were about 1.2 eV off. The work and the dipole are unchecked. About a fifth of the library was added after this comparison: most of its magnets, ordered alloys and semimetals, every crystal of over 24 atoms, and those with Pr, Nd or a noble gas.", "properties": {"valence offset": {"bar": "missed, with a mean error in a change of 0.92 eV, against a bar of 0.35 and 1.76 for predicting no change", "least_change_taken_as_resolved": "0.95 eV"}, "conduction offset": {"bar": "missed, with a mean error in a change of 0.70 eV, against a bar of 0.35 and 1.42 for predicting no change", "least_change_taken_as_resolved": "0.95 eV"}}}, "known_limit": "Our DFT code often warns that a k-mesh, which is shifted off Γ, lacks the crystal's symmetry. For 107 bulk crystals with that warning, the HSE06 gaps were within 0.1 eV of VASP's. Its effect on the slabs is untested.", "warnings": ["HSE06 can miss a magnet's gap by over 1 eV. It makes those of iron(III)'s and chromium(III)'s oxides too wide, and those of manganese(II)'s compounds too narrow.", "Nothing tests how far the two crystals would react in time, or whether this interface could be grown. Other faces, endings or oxygen contents can give very different values."], "substrate": {"formula": "CrSBr", "space_group": "Pmmn", "lattice_lengths_A": [3.525, 4.746, 7.974], "face": "(001)", "cells_in_the_ending": 1, "outer_planes_before_relaxing": "Br, Cr at 1.8 Å, S at 2.2 Å", "on_the_relaxed_bare_face": "each element's outermost atom lies at a depth of 0.0 Å for Br, 1.8 Å for Cr and 2.2 Å for S", "hse06_gap_eV": 1.73, "r2scan_rvv10_gap_without_spin_orbit_coupling_eV": 0.89, "spin_orbit_coupling_included": true, "bare_ionisation_energy_eV": 6.88, "bare_electron_affinity_eV": 5.15}, "film": {"formula": "GaSb", "space_group": "F-43m", "lattice_lengths_A": [6.11, 6.11, 6.11], "face": "(110)", "cells_in_the_ending": 1, "outer_planes_before_relaxing": "GaSb, GaSb at 2.2 Å", "on_the_relaxed_bare_face": "each element's outermost atom lies at a depth of 0.0 Å for Sb and 0.8 Å for Ga", "note": "The lattice lengths are the unstrained crystal's, and the bare levels the strained film's.", "hse06_gap_eV": 0.61, "r2scan_rvv10_gap_without_spin_orbit_coupling_eV": 0.49, "spin_orbit_coupling_included": true, "bare_ionisation_energy_eV": 4.5, "bare_electron_affinity_eV": 3.89}, "fit": "2 cells of GaSb(110) on 3 of CrSBr(001), with [001] along [110], in 50.2 Å² and 98 atoms; the film is strained by −0.1% and −4.9% in the plane and +1.9% along its normal", "values": {"valence_offset_eV": 1.45, "conduction_offset_eV": 0.33, "work_of_separation_J_per_m2": 0.19, "shortest_distance_across_A": 3.8, "interface_dipole_eV": -0.93, "alignment": "staggered (type II), with the lower conduction edge in CrSBr and the higher valence edge in GaSb"}, "standard_errors": {}, "definitions": {"valence_offset_eV": "The film's valence edge less the substrate's.", "conduction_offset_eV": "The film's conduction edge less the substrate's.", "work_of_separation_J_per_m2": "The energy to part the interface into two relaxed slabs, with the film still strained.", "shortest_distance_across_A": "The shortest distance between an atom of the substrate and one of the film.", "interface_dipole_eV": "How far joining raises the film's levels against the substrate's, from where a common vacuum level puts them."}, "search": ["the learned potential PET-MAD, with D3's dispersion, relaxed 32 placings, and has a work of separation of 0.17 J/m² for this one", "CrSBr ends, before relaxing and in one cell of its face, in Br, Cr at 1.8 Å, S at 2.2 Å", "GaSb ends, before relaxing and in one cell of its face, in GaSb, GaSb at 2.2 Å", "the potential has no spin, and was given Al in place of Cr", "in the search, magnetic CrSBr kept its bulk's structure throughout"], "other_endings": [], "bonding": "shortest distance across 3.80 Å (Sb–Br, the film's atom first); contacts within 1.17 times their covalent radii and 0.7 Å of both atoms' shortest: none", "magnetism": ["bulk CrSBr is ferromagnetic, with 3.1 µB on Cr and 3.0 µB for each formula unit, which came lowest from 7 collinear starts in VASP's r²SCAN before it was relaxed, though another nearly ties with it; longer and non-collinear orders weren't tried, and the real crystal's may differ", "in our DFT code's spheres, which differ from VASP's, its magnetic atoms nearest the interface have 2.8 µB on Cr, against 2.8 µB on Cr at the bare face; inside the slab they have 2.8 µB on Cr", "CrSBr's spin–orbit shifts are for one arbitrary direction of its spins", "with spins started as in the bulk, the joined cell has 54.1 µB, and its parts 54.0"], "moments_of_the_structures_atoms_bohr_magnetons": [-0.0, 2.78, -0.11, -0.11, 2.78, -0.0, -0.0, 2.78, -0.11, -0.11, 2.78, -0.0, -0.0, 2.79, -0.11, -0.11, 2.81, -0.0, -0.0, 2.78, -0.11, -0.11, 2.78, -0.0, -0.0, 2.78, -0.11, -0.11, 2.78, -0.0, -0.0, 2.79, -0.12, -0.11, 2.81, -0.0, -0.0, 2.78, -0.11, -0.11, 2.78, -0.0, -0.0, 2.78, -0.11, -0.11, 2.78, -0.0, -0.0, 2.79, -0.11, -0.11, 2.81, -0.0, -0.0, 0.0, -0.0, 0.0, -0.0, 0.0, -0.0, 0.0, -0.0, -0.0, -0.0, -0.0, -0.0, -0.0, -0.0, -0.0, -0.0, -0.0, -0.0, -0.0, -0.0, -0.0, -0.0, 0.0, -0.0, 0.0, -0.0, 0.0, -0.0, 0.0, -0.0, -0.0, -0.0, -0.0, -0.0, -0.0, -0.0, -0.0, -0.0, -0.0, 0.0, -0.0, -0.0, -0.0], "structure": {"cell_A": [[3.525, 4.746, 0.0], [-7.051, 4.746, 0.0], [0.0, 0.0, 60.48]], "symbols": "Br Cr S S Cr Br Br Cr S S Cr Br Br Cr S S Cr Br Br Cr S S Cr Br Br Cr S S Cr Br Br Cr S S Cr Br Br Cr S S Cr Br Br Cr S S Cr Br Br Cr S S Cr Br Ga Sb Ga Sb Ga Sb Ga Sb Ga Sb Ga Sb Ga Sb Ga Sb Ga Sb Ga Sb Ga Sb Ga Sb Ga Sb Ga Sb Ga Sb Ga Sb Ga Sb Ga Sb Ga Sb Ga Sb Ga Sb Ga Sb", "substrate_atoms": 54, "positions_from_the_learned_potential_A": [[-3.53, 7.12, 6.53], [-1.76, 7.12, 8.31], [-1.76, 4.75, 8.72], [-3.53, 7.12, 9.92], [-3.53, 4.75, 10.33], [-1.76, 4.75, 12.11], [-3.53, 7.12, 14.51], [-1.76, 7.12, 16.29], [-1.76, 4.75, 16.69], [-3.53, 7.12, 17.9], [-3.53, 4.75, 18.3], [-1.76, 4.75, 20.08], [-3.53, 7.12, 22.48], [-1.76, 7.12, 24.26], [-1.76, 4.75, 24.66], [-3.53, 7.12, 25.87], [-3.53, 4.75, 26.28], [-1.76, 4.75, 28.05], [0.0, 2.37, 6.53], [1.76, 2.37, 8.31], [-5.29, 4.75, 8.72], [0.0, 2.37, 9.92], [0.0, 0.0, 10.33], [-5.29, 4.75, 12.11], [0.0, 2.37, 14.51], [1.76, 2.37, 16.29], [-5.29, 4.75, 16.69], [0.0, 2.37, 17.9], [0.0, 0.0, 18.3], [-5.29, 4.75, 20.08], [0.0, 2.37, 22.48], [1.76, 2.37, 24.26], [-5.29, 4.75, 24.66], [0.0, 2.37, 25.87], [0.0, 0.0, 26.28], [-5.29, 4.75, 28.05], [-3.53, 2.37, 6.53], [-1.76, 2.37, 8.31], [1.76, 4.75, 8.72], [-3.53, 2.37, 9.92], [0.0, 4.75, 10.33], [1.76, 4.75, 12.11], [-3.53, 2.37, 14.51], [-1.76, 2.37, 16.29], [1.76, 4.75, 16.69], [-3.53, 2.37, 17.9], [0.0, 4.75, 18.3], [1.76, 4.75, 20.08], [-3.53, 2.37, 22.48], [-1.76, 2.37, 24.26], [1.76, 4.75, 24.66], [-3.53, 2.37, 25.87], [0.0, 4.75, 26.28], [1.76, 4.75, 28.05], [0.89, 6.17, 53.15], [-0.15, 1.29, 53.95], [0.62, 2.18, 51.55], [-0.26, 4.63, 51.4], [-2.87, 8.15, 49.22], [-0.24, 1.1, 49.27], [0.63, 2.21, 47.05], [-3.79, 7.01, 47.05], [-2.89, 8.15, 44.84], [-0.27, 1.08, 44.84], [0.63, 2.21, 42.64], [-3.79, 7.01, 42.64], [-2.89, 8.15, 40.44], [-0.27, 1.08, 40.44], [0.63, 2.21, 38.24], [-3.79, 7.01, 38.24], [-2.88, 8.15, 36.06], [-0.24, 1.1, 36.02], [0.62, 2.17, 33.72], [-3.79, 7.0, 33.89], [-2.65, 8.55, 32.13], [-0.15, 1.3, 31.34], [-2.63, 8.54, 53.15], [-3.67, 3.67, 53.95], [-2.9, 4.56, 51.55], [-3.79, 7.0, 51.4], [0.65, 5.78, 49.22], [-3.77, 3.47, 49.27], [-2.89, 4.59, 47.05], [-0.27, 4.64, 47.05], [0.63, 5.77, 44.84], [-3.79, 3.45, 44.84], [-2.89, 4.59, 42.64], [-0.27, 4.64, 42.64], [0.63, 5.77, 40.44], [-3.79, 3.45, 40.44], [-2.89, 4.59, 38.24], [-0.27, 4.64, 38.24], [0.65, 5.78, 36.06], [-3.77, 3.47, 36.02], [-2.91, 4.55, 33.73], [-0.26, 4.63, 33.89], [0.89, 6.17, 32.13], [-3.69, 3.66, 31.34]], "relaxed_positions_A": [[-3.53, 7.12, 6.53], [-1.76, 7.12, 8.31], [-1.76, 4.75, 8.72], [-3.53, 7.12, 9.92], [-3.53, 4.75, 10.33], [-1.76, 4.75, 12.11], [-3.53, 7.12, 14.51], [-1.76, 7.12, 16.29], [-1.76, 4.75, 16.69], [-3.53, 7.12, 17.9], [-3.53, 4.75, 18.3], [-1.76, 4.75, 20.08], [-3.53, 7.12, 22.48], [-1.76, 7.12, 24.26], [-1.76, 4.75, 24.67], [-3.53, 7.12, 25.87], [-3.52, 4.75, 26.27], [-1.76, 4.75, 28.07], [0.0, 2.37, 6.53], [1.76, 2.37, 8.31], [-5.29, 4.75, 8.72], [0.0, 2.37, 9.92], [0.0, 0.0, 10.33], [-5.29, 4.75, 12.11], [0.0, 2.37, 14.51], [1.76, 2.37, 16.29], [-5.29, 4.75, 16.69], [0.0, 2.37, 17.9], [0.0, 0.0, 18.3], [-5.29, 4.75, 20.08], [0.0, 2.37, 22.48], [1.76, 2.37, 24.26], [-5.29, 4.75, 24.67], [-0.0, 2.37, 25.87], [-0.0, 0.0, 26.27], [-5.29, 4.75, 28.07], [-3.53, 2.37, 6.53], [-1.76, 2.37, 8.31], [1.76, 4.75, 8.72], [-3.53, 2.37, 9.92], [0.0, 4.75, 10.33], [1.76, 4.75, 12.11], [-3.53, 2.37, 14.51], [-1.76, 2.37, 16.29], [1.76, 4.75, 16.69], [-3.53, 2.37, 17.9], [0.0, 4.75, 18.3], [1.76, 4.75, 20.08], [-3.53, 2.37, 22.48], [-1.76, 2.37, 24.26], [1.76, 4.75, 24.67], [-3.52, 2.37, 25.87], [-0.0, 4.75, 26.27], [1.76, 4.74, 28.07], [0.89, 6.16, 53.16], [-0.15, 1.29, 53.95], [0.62, 2.18, 51.55], [-0.26, 4.63, 51.4], [-2.87, 8.15, 49.23], [-0.24, 1.09, 49.27], [0.63, 2.21, 47.05], [-3.79, 7.01, 47.05], [-2.89, 8.14, 44.85], [-0.26, 1.08, 44.85], [0.63, 2.21, 42.65], [-3.79, 7.01, 42.65], [-2.89, 8.14, 40.45], [-0.26, 1.08, 40.45], [0.63, 2.21, 38.25], [-3.79, 7.01, 38.25], [-2.88, 8.15, 36.07], [-0.24, 1.1, 36.01], [0.62, 2.17, 33.73], [-3.79, 7.0, 33.88], [-2.65, 8.55, 32.12], [-0.15, 1.31, 31.32], [-2.63, 8.54, 53.16], [-3.67, 3.66, 53.95], [-2.9, 4.55, 51.55], [-3.79, 7.0, 51.4], [0.65, 5.78, 49.23], [-3.77, 3.47, 49.27], [-2.89, 4.58, 47.05], [-0.26, 4.64, 47.05], [0.63, 5.77, 44.85], [-3.79, 3.45, 44.85], [-2.89, 4.58, 42.65], [-0.26, 4.64, 42.65], [0.63, 5.77, 40.45], [-3.79, 3.45, 40.45], [-2.89, 4.58, 38.25], [-0.26, 4.64, 38.25], [0.65, 5.78, 36.07], [-3.77, 3.47, 36.01], [-2.91, 4.54, 33.73], [-0.26, 4.63, 33.88], [0.89, 6.16, 32.12], [-3.68, 3.66, 31.33]], "largest_force_eV_per_A": 0.044}, "notes_on_the_results": {"warnings": ["Real CrSBr is an antiferromagnet, whose ferromagnetic layers alternate in direction."]}, "run_times": ["structure search with the learned potential PET-MAD and D3 (98 atoms): 98 s on 16 vCPUs (AMD EPYC).", "r²SCAN+rVV10 potentials and edges of a bulk crystal in our DFT code, 2 runs (2 to 6 atoms): 4 to 9 s each on 16 vCPUs (AMD EPYC).", "HSE06 band edges of a bulk crystal in our DFT code, 2 runs (2 to 6 atoms): 8 to 20 s each on 16 vCPUs (AMD EPYC, Intel Xeon).", "r²SCAN+rVV10 relaxation of a slab in our DFT code, 3 runs (44 to 98 atoms): 23 to 807 s each on 16 vCPUs (AMD EPYC, Intel Xeon).", "r²SCAN+rVV10 single point of a slab in our DFT code, 3 runs (44 to 98 atoms): 59 to 873 s each on 16 vCPUs (AMD EPYC, Intel Xeon)."]}